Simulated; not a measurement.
{"series": "Adsorption of SiCl4 on hydroxylated Al₂O₃, beyond DFT", "what_changes": "its form and face", "about": "These values are gathered from the members' own records, and the series may have further members that aren't given here. A pair of members is compared in the methods that have both. The methods disagree on it if two put it in opposite orders, each by more than any stated margin, and it's otherwise too close to tell if one is within that margin. Signs are counted likewise. A percentage is null where the mean size is within the margin. Agreement between methods doesn't show that they're right.", "quantities": [{"quantity": "adsorption energy, in eV", "methods_and_checks": ["Plane-wave PAW DFT, with one adsorbate in a periodic slab's cell. A learned potential proposed the poses, r²SCAN+rVV10 relaxed the best, and the other functionals took its lowest structure, which they relaxed again on metals and left as it was elsewhere, so another form may be lower in them. Each value is for the lowest structure found in which the adsorbate stays whole, counted from the clean slab and the free adsorbate, and is negative for binding. A member that reacted in every start, or in effect in its lowest structure, is missing. Reactions weren't searched for and no barrier was calculated, so a member with no remark on a lower product may be only metastable too. Members can also differ in their cell, as each one's coverage shows, and unlike surfaces in their slab's thickness and in how fully they're ended. The methods beyond DFT are single points on r²SCAN+rVV10's structures. The RPA takes the whole slab and PBEsol's orbitals, and rSE adds renormalised single excitations. A CCSD(T)-corrected value is RPA+rSE's on the slab, or failing that r²SCAN+rVV10's, plus CCSD(T)'s difference from it on a capped cluster."], "members": [{"member": "hydroxylated α-Al₂O₃(0001), with 15.3 bridging OH per nm²", "note": "0.7 per nm²; hydrogen-bonded; in r²SCAN+rVV10 its class is unchecked against measurements; in RPA+rSE its class is unchecked against measurements", "RPA+rSE": -0.41, "RPA": -0.3, "r²SCAN+rVV10": -0.45, "rev-vdW-DF2": -0.4, "RPBE-D3": -0.48, "HSE06-D3": -0.58, "ωB97M-V": -0.49}, {"member": "amorphous Al₂O₃ with 7.2 OH per nm²", "note": "0.9 per nm²; Si bonded to the surface's O at 1.73 Å, hydrogen-bonded, with 1 O–H bond of the slab opened, reaching below the outermost atoms; counted from a metastable form of the clean slab; in r²SCAN+rVV10 its class is unchecked against measurements; in RPA+rSE its class is unchecked against measurements", "RPA+rSE": -0.77, "RPA": -0.56, "r²SCAN+rVV10": -0.85, "rev-vdW-DF2": -0.63, "RPBE-D3": -0.49, "HSE06-D3": -0.99, "ωB97M-V": -0.95}], "agreement": {"margin": 0.05, "all methods": {"on_each_member's_sign": {"agree": 2, "disagree": 0}, "on_each_pair's_order": {"agree": 0, "disagree": 0, "too_close_to_tell": 1}}, "RPA against RPA+rSE": {"on_each_member's_sign": {"agree": 2, "disagree": 0}, "on_each_pair's_order": {"agree": 1, "disagree": 0}, "mean_difference": 0.16, "mean_absolute_difference_as_percent_of_the_mean_size": 27.1, "mean_absolute_difference_in_changes_between_members_as_percent_of_their_mean_size": 27.8}, "r²SCAN+rVV10 against RPA+rSE": {"on_each_member's_sign": {"agree": 2, "disagree": 0}, "on_each_pair's_order": {"agree": 1, "disagree": 0}, "mean_difference": -0.06, "mean_absolute_difference_as_percent_of_the_mean_size": 10.2, "mean_absolute_difference_in_changes_between_members_as_percent_of_their_mean_size": 11.1}, "rev-vdW-DF2 against RPA+rSE": {"on_each_member's_sign": {"agree": 2, "disagree": 0}, "on_each_pair's_order": {"agree": 1, "disagree": 0}, "mean_difference": 0.075, "mean_absolute_difference_as_percent_of_the_mean_size": 12.7, "mean_absolute_difference_in_changes_between_members_as_percent_of_their_mean_size": 36.1}, "RPBE-D3 against RPA+rSE": {"on_each_member's_sign": {"agree": 2, "disagree": 0}, "on_each_pair's_order": {"agree": 0, "disagree": 0, "too_close_to_tell": 1}, "mean_difference": 0.105, "mean_absolute_difference_as_percent_of_the_mean_size": 29.7, "mean_absolute_difference_in_changes_between_members_as_percent_of_their_mean_size": 97.2}, "HSE06-D3 against RPA+rSE": {"on_each_member's_sign": {"agree": 2, "disagree": 0}, "on_each_pair's_order": {"agree": 1, "disagree": 0}, "mean_difference": -0.195, "mean_absolute_difference_as_percent_of_the_mean_size": 33.1, "mean_absolute_difference_in_changes_between_members_as_percent_of_their_mean_size": 13.9}, "ωB97M-V against RPA+rSE": {"on_each_member's_sign": {"agree": 2, "disagree": 0}, "on_each_pair's_order": {"agree": 1, "disagree": 0}, "mean_difference": -0.13, "mean_absolute_difference_as_percent_of_the_mean_size": 22.0, "mean_absolute_difference_in_changes_between_members_as_percent_of_their_mean_size": 27.8}}}]}